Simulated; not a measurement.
{"property": "nucleation of a metal on a surface: a small cluster", "metal": "Nb", "atoms": 3, "substrate": "bare RuO₂(110)", "series": ["Nb clusters on bare RuO₂(110), by the number of atoms", "Clusters of 3 atoms on bare RuO₂(110), by the metal", "Clusters of 3 Nb atoms, by the substrate"], "slab": "The slab was cut from the bulk crystal, with 3 trilayers. The lowest is held at the bulk's places. Its cell has 108 atoms. This slab's lowest state is magnetic in r²SCAN+rVV10, and more weakly so in RPBE, which wasn't checked against a measurement.", "method": "Plane-wave PAW DFT, with a dipole correction, a 3×3 k-mesh and 0.15 eV of Gaussian smearing, from which the energies are extrapolated to none. PBEsol (cutoff 510 eV) chose the structures. r²SCAN+rVV10 (570 eV) and RPBE (510 eV) relaxed those again wherever they give a value, with no wider search. All are on r²SCAN+rVV10's lattice. In the DFT code each final energy had a search for lower electronic states with collinear spins, which doesn't try every magnetic order. There is no spin–orbit, zero-point or thermal term, and no vibrations were calculated. The free atom is in each method's lowest state, which needn't be the real atom's.", "search": "The learned potentials PET-MAD-S v1.6.0 and PET-OMat-S v1.0.0 (with D3) and a third one relaxed 530 random, grown and altered starts, and any that split or came within 4.3 Å of its periodic image was dropped. PBEsol at 450 eV on a 2×2 k-mesh shifted off Γ began to relax 9 of their low structures, and went on with 4, of which 2 had the full settings. A potential also chose some of the relaxations' steps, but every structure here ends on DFT's own forces (at most 0.06 eV/Å, or 0.08 in the other relaxed methods).", "definitions": "On the learned potentials most of this metal's clusters break bonds of this surface, so flat and heaped ones aren't compared. The energies are of the lowest structure that was met by relaxing clusters onto the surface, and include any reaction, so the binding against free atoms is only a lower bound. A positive binding is a gain.", "known_errors": "This method missed our own marks against measurements. In r²SCAN+rVV10, dimers' binding on metals had a median error of 47% (0.09 eV; always guessing the measured median gives 34%), too strong in 6 of 14, with the right sign in 10 of 11 changes over 0.1 eV. Lone atoms' binding, nearly all on metals, had a median error of 26% (0.53 eV; always guessing the measured median gives 15%), too strong in 21 of 26, with the right sign in 48 of 62 changes over 0.1 eV. Whether the flat cluster of six is the lower gave the observed wetting in 50 of 59 pairs, and wrongly said 'wets' in 9 and 'does not wet' in 0, while guessing that metals alone are wetted gets 50. No nitride, silica or passivated face was among these. A search of twice the effort from another seed, on 5 random pairs of this sort, ended over 0.1 eV lower for 3 of 10 structures and as much higher for 1 (by at most 0.6 eV, or 4% of that one's binding against free atoms).", "doubts": ["Some of these results are doubtful; see the notes after them."], "energies_eV": {"energy per atom over the bulk metal": {"PBEsol": -2.34, "r²SCAN+rVV10": -2.63, "RPBE": -2.7}, "binding per atom, against free atoms": {"PBEsol": 10.04, "r²SCAN+rVV10": 9.39, "RPBE": 9.08}}, "structures_in_PBEsol": {"surface_cell_ang": [[11.25, 0.0], [-4.16, 10.45]], "lowest": {"shape": "planar", "distances_between_neighbours_ang": [3.0, 3.34], "each_atom's_nearest_in_the_slab_ang": ["O 1.91, O 1.99, O 2.05, O 2.15", "O 1.92, O 1.98, O 1.99, O 2.13, O 2.19", "O 1.90, O 1.92, O 1.95, O 2.01"], "heights_over_the_clean_slab's_highest_atom_but_H_ang": [0.74, 0.5, 0.8], "slab_bonds_parted": {"O–Ru": 8}, "largest_move_of_a_slab_atom_but_H_ang": 4.78, "bader_charge_e": 6.66, "atoms'_Hirshfeld_moments_muB": [0.0, 0.0, 0.0], "moment_of_the_cell_muB": 3.7, "work_function_eV": 4.42, "binding_within_the_cluster_lifted_off_and_frozen_eV": 3.76, "binding_of_that_frozen_cluster_to_the_slab_eV": 26.36, "distance_to_its_periodic_image_ang": 7.3, "atoms_from_its_middle_ang": ["Nb 0.86 -2.04 0.06", "Nb 0.67 2.27 -0.18", "Nb -1.53 -0.23 0.12"], "nearest_slab_atoms_ang": ["O -3.32 -0.54 -0.43", "O 1.62 -3.76 -0.28", "O 2.55 2.45 0.13", "O -0.70 -1.58 1.20", "O -1.34 1.71 0.24", "O 0.18 2.17 -2.10", "O 0.01 4.13 -0.46", "O -1.12 0.12 -1.82", "O 1.83 -1.47 -1.64", "O 0.80 0.11 0.09", "Ru 0.32 -3.13 -1.89", "Ru 1.39 3.81 -2.00", "Ru -2.14 -1.63 -1.92", "Ru 1.12 0.36 -1.93", "Ru -1.86 2.04 -1.91", "Ru 3.39 2.02 -1.62"]}}, "lone_adatom": {"in_PBEsol": {"each_atom's_nearest_in_the_slab_ang": ["O 1.84, O 1.84, O 1.93"], "heights_over_the_clean_slab's_highest_atom_but_H_ang": [-0.51], "slab_bonds_parted": {"O–Ru": 3}, "largest_move_of_a_slab_atom_but_H_ang": 2.17, "bader_charge_e": 2.53, "atoms'_Hirshfeld_moments_muB": [0.0], "moment_of_the_cell_muB": 5.5, "work_function_eV": 5.38}}, "free_atom's_unpaired_electrons": {"PBEsol": 5.0, "r²SCAN+rVV10": 5.0, "RPBE": 5.0}, "bulk_metal_cohesive_energy_eV": {"PBEsol": 7.7, "r²SCAN+rVV10": 6.76, "RPBE": 6.39}, "clean_slab_in_PBEsol": {"work_function_eV": 5.39}, "other_runs": "Those of the lone adatom, the clean slab and the other references are in this pair's record of two atoms, and each smaller cluster's in its own.", "notes_on_the_results": {"doubts": ["Where a surface reacts, a wider search often finds a lower lone adatom, and this one has had none. So no binding of a lone adatom, or against one, is given.", "On the learned potentials, bonds of the slab parted under 91% of the clusters of four that were let down on it. Such structures are many, so a lower one may well have been missed, for the lone adatom too.", "The program questioned the state or energy of the free atom in PBEsol (fractionally_occupied_shell).", "The clean slab is magnetic in PBEsol, r²SCAN+rVV10 and RPBE, which may be an artefact, and the energies there include whatever of that magnetism the metal quenches."]}, "run_times": ["relaxations with a learned potential, and not DFT, 2 runs (111 atoms): 19 to 31 s each on one shared H100.", "search for a cluster's structures on the learned potential PET-MAD-S v1.6.0 (111 atoms): 1,353 s on 8 vCPUs (Intel Xeon).", "search for a cluster's structures on the learned potential PET-OMat-S v1.0.0 (111 atoms): 1,535 s on 8 vCPUs (AMD EPYC).", "PBEsol points of a first look at a cluster, in the DFT code, 6 runs (111 atoms): 13 to 18 s each on one H100.", "PBEsol points of a first look at a cluster (first steps chosen on PET-MAD-S v1.6.0, corrected to them), in the DFT code, 2 runs (111 atoms): 24 to 34 s each on one H100.", "PBEsol points of a first look at a cluster (first steps chosen on PET-OMat-S v1.0.0, corrected to them), in the DFT code (111 atoms): 26 s on one H100.", "PBEsol points that relax a cluster (first steps chosen on PET-MAD-S v1.6.0, corrected to them), in the DFT code, 2 runs (111 atoms): 30 to 33 s each on one H100.", "PBEsol points that relax a cluster (first steps chosen on PET-OMat-S v1.0.0, corrected to them), in the DFT code (111 atoms): 27 s on one H100.", "PBEsol points that relax a cluster, in the DFT code (111 atoms): 42 s on one H100.", "PBEsol points that relax a cluster, with the search for lower states (first steps chosen on PET-MAD-S v1.6.0, corrected to them), in the DFT code (111 atoms): 58 s on one H100.", "PBEsol points that relax a cluster, with the search for lower states (first steps chosen on PET-OMat-S v1.0.0, corrected to them), in the DFT code (111 atoms): 54 s on one H100.", "r²SCAN+rVV10 points that relax a cluster, with the search for lower states (first steps chosen on PET-MAD-S v1.6.0, corrected to them), in the DFT code (111 atoms): 89 s on one H100.", "RPBE points that relax a cluster, with the search for lower states (first steps chosen on PET-MAD-S v1.6.0, corrected to them), in the DFT code (111 atoms): 74 s on one H100.", "PBEsol single points of a cluster lifted off its slab, with the search for lower states, in the DFT code (3 atoms): 12 s on one H100."]}